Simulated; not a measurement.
{"property": "segregation of a dopant, solute or vacancy to a planar fault", "host": "GaN", "host_structure": "wurtzite", "fault": "extrinsic stacking fault on (0 0 0 1)", "guest": "Si on a site of Ga, at a charge of +1", "series": ["Guests on sites of Ga at the extrinsic stacking fault on (0 0 0 1) in wurtzite GaN"], "definition": "A segregation energy is that of the cell with the guest at a site, less that with it at the reference, 13.9 Å from the fault's middle. A negative one means that the fault binds the guest. The cell has a uniform background of opposite charge, and no free carriers. The record is for this charge alone, which needn't be the stable one. The fault is polar: in r²SCAN an electron's potential energy steps by −0.287 eV across it, as the height rises towards the cation face. So a positive guest lies 0.287 eV higher anywhere above the fault, until free carriers screen the step. Its energies are shifted to count from the crystal on the other side, with the repeated cell's own field taken out. Every method takes r²SCAN's step, so they agree more than they otherwise would.", "method": "r²SCAN, with plane waves and PAW, in a fixed periodic cell of 264 sites, in which the faults lie 29 Å apart and the guest 11.0 Å from its images. The learned potential PET-MAD, which knows no charge, relaxed 24 starts, with the guest or its neighbours pushed off each site. r²SCAN relaxed every atom, from each ideal site, shaken and without symmetry. The plane waves faded out smoothly about a cutoff of 510 eV, with Gaussian smearing of 0.01 eV, and energies are taken to zero width. The k-mesh was 2×2×1, shifted off Γ. The DFT code's search for lower electronic states ran on each final structure, and included magnetic ones. HSE06 and PBEsol repeated the main sites as single points on r²SCAN's structures, at 480 and 480 eV. The structures were scaled by 1.000 for PBEsol, which brings the pure host to that functional's own volume. There is no spin–orbit coupling, and no vibration or temperature. Neighbours are listed out to 2.37 Å, or to 1.22 times the nearest one's distance if that is more.", "known_errors": "No segregation energy has been checked against a measurement. Wider or longer cells moved ten guests' energies by 0.003 eV (3%) on average, and at most by 0.019. A search with about three times the starts, and harder shakes, changed one of 32 cases drawn at random by over 0.01 eV: an interstitial H, by 0.08. None of those guests had a lone pair.", "segregation_energy_on_the_site_nearest_the_fault's_middle_eV": {"r2SCAN": 0.094, "HSE06": 0.092, "PBEsol": 0.095}, "agreement": "The methods agree on the sign. They span 0.003, or 3% of their mean size.", "lowest_site_near_the_fault": {"height_ang": -3.57, "segregation_energy_eV": {"r2SCAN": 0.008, "HSE06": 0.0, "PBEsol": 0.011}}, "sites": [{"height_ang": -0.98, "segregation_energy_eV": {"r2SCAN": 0.094, "HSE06": 0.092, "PBEsol": 0.095}, "r2SCAN": {"without_the_guest": {"stacking": "cubic", "neighbours_ang": "3 N at 1.947, 1 N at 1.953", "bader_charge_e": 1.66}, "neighbours_ang": "4 N at 1.782", "move_off_the_site_ang": 0.0, "bader_charge_e": 3.13, "gap_on_a_mesh_that_misses_the_band_edges_eV": 2.7}}, {"height_ang": 1.62, "segregation_energy_eV": {"r2SCAN": 0.187, "HSE06": 0.194, "PBEsol": 0.183}, "r2SCAN": {"without_the_guest": {"stacking": "cubic", "neighbours_ang": "3 N at 1.947, 1 N at 1.953", "bader_charge_e": 1.66}, "neighbours_ang": "4 N at 1.782", "move_off_the_site_ang": 0.0, "bader_charge_e": 3.13, "gap_on_a_mesh_that_misses_the_band_edges_eV": 2.65}}, {"height_ang": -3.57, "segregation_energy_eV": {"r2SCAN": 0.008, "HSE06": 0.0, "PBEsol": 0.011}, "r2SCAN": {"without_the_guest": {"stacking": "cubic", "neighbours_ang": "3 N at 1.946, 1 N at 1.954", "bader_charge_e": 1.66}, "neighbours_ang": "4 N at 1.782", "move_off_the_site_ang": 0.0, "bader_charge_e": 3.14, "gap_on_a_mesh_that_misses_the_band_edges_eV": 2.77}}, {"height_ang": 4.21, "segregation_energy_eV": {"r2SCAN": 0.278}, "r2SCAN": {"without_the_guest": {"stacking": "hexagonal", "neighbours_ang": "4 N at 1.949", "bader_charge_e": 1.66}, "neighbours_ang": "4 N at 1.783", "move_off_the_site_ang": 0.0, "bader_charge_e": 3.13, "gap_on_a_mesh_that_misses_the_band_edges_eV": 2.63}}, {"height_ang": 11.99, "segregation_energy_eV": {"r2SCAN": 0.287}, "r2SCAN": {"without_the_guest": {"stacking": "hexagonal", "neighbours_ang": "4 N at 1.948", "bader_charge_e": 1.67}, "neighbours_ang": "4 N at 1.783", "move_off_the_site_ang": 0.0, "bader_charge_e": 3.14, "gap_on_a_mesh_that_misses_the_band_edges_eV": 2.73}}, {"height_ang": -13.94, "role": "the reference", "stands_at_eV": 0.0, "r2SCAN": {"without_the_guest": {"stacking": "hexagonal", "neighbours_ang": "4 N at 1.948", "bader_charge_e": 1.67}, "neighbours_ang": "4 N at 1.783", "move_off_the_site_ang": 0.0, "bader_charge_e": 3.14, "gap_on_a_mesh_that_misses_the_band_edges_eV": 2.79}}], "clean_fault_r2SCAN": {"energy_mJ_per_m2": 78.7, "expansion_along_the_normal_ang": 0.013, "volume_for_each_site_ang3": 11.38}, "perfect_crystal_r2SCAN": {"space_group": "P6_3mc (186)", "unstrained_cell_to_which_the_indices_refer": {"a_ang": 3.184, "b_ang": 3.184, "c_ang": 5.184, "alpha": 90.0, "beta": 90.0, "gamma": 120.0}, "bulk_modulus_at_fixed_shape_and_sites_GPa": 197, "unstrained_gap_eV": 2.37}, "structures_r2SCAN": {"about": "The atoms are those nearest the guest, in Å from it, with z along the fault's normal.", "cell_ang": [[9.551, -5.514, 0.0], [0.0, 11.029, 0.0], [0.0, 0.0, 28.526]], "at_a_height_of_-0.98_ang": ["Si 0.000 0.000 0.000", "N -1.457 -0.841 -0.589", "N 0.000 1.682 -0.589", "N 1.457 -0.841 -0.589", "N 0.000 0.000 1.783", "Ga 1.599 0.923 2.574", "Ga 0.000 -1.846 2.574", "Ga -1.599 0.923 2.574", "Ga 1.601 2.739 0.008", "Ga 3.173 0.017 0.008", "Ga -1.572 -2.756 0.008", "Ga 1.572 -2.756 0.008", "Ga -3.173 0.017 0.008", "Ga -1.601 2.739 0.008", "Ga -1.572 -0.908 -2.603", "Ga 0.000 1.816 -2.603", "Ga 1.572 -0.908 -2.603"], "at_the_reference": ["Si 0.000 0.000 0.000", "N -1.457 -0.841 -0.590", "N 1.457 -0.841 -0.590", "N 0.000 1.682 -0.590", "N 0.000 0.000 1.784", "Ga -1.598 -0.922 2.575", "Ga 1.598 -0.922 2.575", "Ga 0.000 1.845 2.575", "Ga -1.574 -0.909 -2.600", "Ga 0.000 1.818 -2.600", "Ga 1.574 -0.909 -2.600", "Ga 1.603 2.739 0.009", "Ga 3.173 0.019 0.009", "Ga -1.570 -2.758 0.009", "Ga 1.570 -2.758 0.009", "Ga -3.174 0.019 0.009", "Ga -1.603 2.739 0.009", "N 0.000 0.000 -3.248"]}, "run_times": ["r²SCAN relaxation of the perfect crystal, in the DFT code (4 atoms): 12 s on 8 vCPUs (AMD EPYC).", "r²SCAN relaxation of a fault, with single points of it and of the perfect crystal, in the DFT code, 2 runs (22 to 42 atoms): 70 to 102 s each on 16 vCPUs (AMD EPYC).", "a search of a guest's sites and forms on the learned potential PET-MAD (264 atoms): 166 s on 16 vCPUs (AMD EPYC).", "r²SCAN runs of the wide cell without a guest, in the DFT code, 2 runs (264 atoms): 93 to 280 s each on 16 vCPUs (AMD EPYC, Intel Xeon).", "r²SCAN relaxation and single point of a guest at one site, in the DFT code, 6 runs (264 atoms): 669 to 1,438 s each on 16 vCPUs (Intel Xeon).", "HSE06 single points on r²SCAN's structures, in the DFT code (264 atoms): 7,396 s on 32 vCPUs (AMD EPYC 9755).", "PBEsol search for the perfect crystal's volume, in the DFT code (4 atoms): 4 s on 8 vCPUs (AMD EPYC).", "PBEsol single points on r²SCAN's structures, in the DFT code, 4 runs (264 atoms): 220 to 469 s each on 16 vCPUs (AMD EPYC, Intel Xeon)."]}